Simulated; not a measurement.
{"material": "Pn-3m Ag₂O(110) on Fm-3m AgCl(110)", "family": "junctions of semiconductors and insulators", "design": {"substrate": "AgCl", "film": "Ag2O", "fit": 1}, "method": "One abrupt interface between two stoichiometric slabs in vacuum, at 0 K, with the film strained to the substrate. Indices are on the axes of each space group's standard setting. Each crystal was relaxed beforehand in r²SCAN+rVV10 in VASP. The learned potential PET-MAD ranked its faces and endings, and with D3 chose the arrangement, and but for magnetic metals and some other magnets set the film's thinning and inner displacements and each slab's far face, which DFT holds as they are. r²SCAN+rVV10 in our DFT code (PAW, 480 eV, dipole correction) relaxed up to 6 Å on each side of the interface, and the same atoms of each slab alone, for up to three pairs of endings. The values are those of the pair with the highest work of separation less the cost of its two cuts, which is the potential's less what the bare slabs gain in DFT. Band edges are those of the unstrained bulk crystals in HSE06, plus any spin–orbit shift from r²SCAN in VASP, lined up by the atoms' potentials in each slab's middle, and followed to the interface along any field there.", "check_against_measurements": {"summary": "The valence offsets were compared with published measurements on 103 pairs, whatever face was measured, and the conduction offsets on 40, many of them derived from measured gaps. They were 0.91 and 0.93 eV off (root mean square). Half of the valence offsets were within 0.38 eV, but 19 missed by over 1 eV, and the worst by 3.9 eV. Sorted afterwards, those with a face that is said to be made neutral by a partly filled plane, or with a warning of a field, did no better than predicting no change, and those with a gap of over 6 eV were about 1.2 eV off. The work and the dipole are unchecked. About a fifth of the library was added after this comparison: most of its magnets, ordered alloys and semimetals, every crystal of over 24 atoms, and those with Pr, Nd or a noble gas.", "properties": {"valence offset": {"bar": "missed, with a mean error in a change of 0.92 eV, against a bar of 0.35 and 1.76 for predicting no change", "least_change_taken_as_resolved": "0.95 eV"}, "conduction offset": {"bar": "missed, with a mean error in a change of 0.70 eV, against a bar of 0.35 and 1.42 for predicting no change", "least_change_taken_as_resolved": "0.95 eV"}}}, "known_limit": "Our DFT code often warns that a k-mesh, which is shifted off Γ, lacks the crystal's symmetry. For 107 bulk crystals with that warning, the HSE06 gaps were within 0.1 eV of VASP's. Its effect on the slabs is untested.", "warnings": ["Nothing tests how far the two crystals would react in time, or whether this interface could be grown. Other faces, endings or oxygen contents can give very different values."], "caution": "Some of these results are doubtful; see the notes after them.", "substrate": {"formula": "AgCl", "space_group": "Fm-3m", "lattice_lengths_A": [5.502, 5.502, 5.502], "face": "(110)", "cells_in_the_ending": 1, "outer_planes_before_relaxing": "AgCl, AgCl at 1.9 Å", "on_the_relaxed_bare_face": "each element's outermost atom lies at a depth of 0.0 Å for Cl and 0.8 Å for Ag", "hse06_gap_eV": 2.36, "r2scan_rvv10_gap_without_spin_orbit_coupling_eV": 1.42, "spin_orbit_coupling_included": true, "bare_ionisation_energy_eV": 7.03, "bare_electron_affinity_eV": 4.67}, "film": {"formula": "Ag2O", "space_group": "Pn-3m", "lattice_lengths_A": [4.729, 4.729, 4.729], "face": "(110)", "cells_in_the_ending": 1, "outer_planes_before_relaxing": "Ag, Ag₂O₂ at 1.7 Å (the cut goes through a plane of Ag₂, and leaves it partly filled, with Ag)", "on_the_relaxed_bare_face": "each element's outermost atom lies at a depth of 0.0 Å for Ag and 0.3 Å for O", "note": "The lattice lengths are the unstrained crystal's, and the bare levels the strained film's.", "hse06_gap_eV": 1.03, "r2scan_rvv10_gap_without_spin_orbit_coupling_eV": 0.24, "spin_orbit_coupling_included": true, "bare_ionisation_energy_eV": 5.51, "bare_electron_affinity_eV": 4.47}, "fit": "2 cells of Ag₂O(110) on 3 of AgCl(110), with [1-10] along [1-1-2], in 64.2 Å² and 156 atoms; the film is strained by +0.8% and +0.8% in the plane and −1.5% along its normal", "values": {"valence_offset_eV": 0.76, "conduction_offset_eV": -0.56, "work_of_separation_J_per_m2": 0.95, "shortest_distance_across_A": 2.22, "interface_dipole_eV": -0.76, "alignment": "straddling (type I), with the lower conduction edge in Ag₂O and the higher valence edge in Ag₂O"}, "standard_errors": {}, "definitions": {"valence_offset_eV": "The film's valence edge less the substrate's.", "conduction_offset_eV": "The film's conduction edge less the substrate's.", "work_of_separation_J_per_m2": "The energy to part the interface into two relaxed slabs, with the film still strained.", "shortest_distance_across_A": "The shortest distance between an atom of the substrate and one of the film.", "interface_dipole_eV": "How far joining raises the film's levels against the substrate's, from where a common vacuum level puts them."}, "search": ["the learned potential PET-MAD, with D3's dispersion, relaxed 32 placings, and has a work of separation of 0.93 J/m² for this one", "AgCl ends, before relaxing and in one cell of its face, in AgCl, AgCl at 1.9 Å", "Ag₂O ends, before relaxing and in one cell of its face, in Ag, Ag₂O₂ at 1.7 Å (the cut goes through a plane of Ag₂, and leaves it partly filled, with Ag)"], "other_endings": [], "bonding": "shortest distance across 2.22 Å (O–Ag, the film's atom first); contacts within 1.17 times their covalent radii and 0.7 Å of both atoms' shortest: O–Ag 3.1 per nm² at 2.22–2.24 Å, Ag–Cl 4.7 per nm² at 2.45–2.81 Å, Ag–Ag 4.7 per nm² at 2.85 Å", "structure": {"cell_A": [[3.891, 5.502, 0.0], [-7.781, 5.502, 0.0], [0.0, 0.0, 57.6]], "symbols": "Ag Cl Ag Cl Ag Cl Ag Cl Ag Cl Ag Cl Ag Cl Ag Cl Ag Cl Ag Cl Ag Cl Ag Cl Ag Cl Ag Cl Ag Cl Ag Cl Ag Cl Ag Cl Ag Cl Ag Cl Ag Cl Ag Cl Ag Cl Ag Cl Ag Cl Ag Cl Ag Cl Ag Cl Ag Cl Ag Cl Ag Cl Ag Cl Ag Cl Ag Cl Ag Cl Ag Cl Ag Ag Ag O O Ag Ag Ag Ag O O Ag Ag Ag Ag O O Ag Ag Ag Ag O O Ag Ag Ag Ag O O Ag Ag Ag Ag O O Ag Ag Ag Ag O O Ag Ag Ag Ag O O Ag Ag Ag Ag O O Ag Ag Ag Ag O O Ag Ag Ag Ag O O Ag Ag Ag Ag O O Ag Ag Ag Ag O O Ag Ag Ag Ag O O Ag", "substrate_atoms": 72, "positions_from_the_learned_potential_A": [[-1.95, 8.27, 6.85], [-1.94, 5.52, 6.53], [-3.88, 5.52, 8.42], [-3.89, 8.27, 8.65], [-1.95, 8.25, 10.59], [-1.94, 5.51, 10.5], [-3.89, 5.5, 12.49], [-3.89, 8.25, 12.49], [-1.95, 8.25, 14.44], [-1.95, 5.5, 14.44], [-3.89, 5.5, 16.38], [-3.89, 8.25, 16.38], [-1.95, 8.25, 18.33], [-1.95, 5.5, 18.33], [-3.89, 5.5, 20.27], [-3.89, 8.25, 20.27], [-1.95, 8.25, 22.22], [-1.95, 5.5, 22.22], [-3.83, 5.51, 24.29], [-3.92, 8.26, 24.13], [-1.84, 8.11, 26.0], [-1.79, 5.45, 26.14], [-4.72, 5.54, 28.81], [-3.85, 8.05, 27.79], [1.94, 2.77, 6.85], [-5.83, 5.52, 6.53], [0.01, 0.02, 8.42], [-0.0, 2.77, 8.65], [1.94, 2.75, 10.59], [-5.83, 5.51, 10.5], [0.0, 0.0, 12.49], [-0.0, 2.75, 12.49], [1.95, 2.75, 14.44], [-5.84, 5.5, 14.44], [0.0, 0.0, 16.38], [-0.0, 2.75, 16.38], [1.95, 2.75, 18.33], [-5.84, 5.5, 18.33], [0.0, 0.0, 20.27], [-0.0, 2.75, 20.27], [1.95, 2.75, 22.22], [-5.84, 5.5, 22.22], [3.83, 5.47, 24.24], [-0.02, 2.68, 24.13], [1.87, 2.66, 26.04], [-5.87, 5.41, 26.11], [-3.86, 10.77, 28.14], [0.05, 2.42, 28.02], [-1.95, 2.77, 6.85], [1.95, 5.52, 6.53], [0.01, 5.52, 8.42], [-3.89, 2.77, 8.65], [-1.95, 2.75, 10.59], [1.95, 5.51, 10.5], [-0.0, 5.5, 12.49], [-3.89, 2.75, 12.49], [-1.95, 2.75, 14.44], [1.95, 5.5, 14.44], [-0.0, 5.5, 16.38], [-3.89, 2.75, 16.38], [-1.95, 2.75, 18.33], [1.95, 5.5, 18.33], [-0.0, 5.5, 20.27], [-3.89, 2.75, 20.27], [-1.95, 2.75, 22.22], [1.95, 5.5, 22.22], [0.03, 5.48, 24.18], [-3.83, 2.76, 24.12], [-1.9, 2.71, 26.13], [1.81, 5.44, 26.37], [-0.01, 5.13, 28.24], [-3.87, 3.22, 27.93], [0.87, 7.09, 51.07], [-3.38, 4.07, 50.17], [-1.6, 6.6, 50.17], [2.56, 5.89, 50.44], [-1.43, 4.59, 50.35], [-0.43, 3.87, 48.72], [1.81, 6.41, 48.52], [-1.31, 6.53, 47.03], [-3.25, 3.8, 47.03], [0.62, 3.11, 47.1], [0.64, 7.23, 47.0], [1.64, 6.5, 45.38], [-0.29, 3.75, 45.37], [-3.22, 3.74, 43.73], [-1.27, 6.5, 43.73], [2.64, 5.8, 43.73], [-1.3, 4.45, 43.73], [-0.31, 3.75, 42.09], [1.65, 6.5, 42.08], [-1.27, 6.5, 40.44], [-3.22, 3.75, 40.44], [0.69, 3.05, 40.44], [0.65, 7.2, 40.44], [1.64, 6.5, 38.8], [-0.29, 3.75, 38.79], [-3.22, 3.74, 37.15], [-1.27, 6.5, 37.15], [2.64, 5.8, 37.15], [-1.3, 4.45, 37.15], [-0.31, 3.75, 35.5], [1.65, 6.5, 35.5], [-1.13, 6.65, 33.92], [-3.01, 3.84, 33.88], [0.48, 3.06, 33.72], [0.84, 7.27, 33.78], [1.77, 6.35, 32.15], [-0.18, 3.84, 31.91], [-2.88, 4.16, 30.77], [-0.9, 6.7, 30.84], [2.58, 5.59, 30.38], [-0.96, 4.74, 30.2], [-2.36, 1.75, 29.34], [-3.02, 9.84, 51.07], [0.51, 1.32, 50.17], [2.3, 3.85, 50.17], [-1.33, 8.64, 50.44], [-5.32, 7.34, 50.35], [-4.32, 6.62, 48.72], [-2.08, 9.16, 48.52], [2.58, 3.78, 47.03], [0.64, 1.04, 47.03], [-3.27, 5.86, 47.1], [-3.25, 9.98, 47.0], [-2.25, 9.25, 45.38], [-4.18, 6.5, 45.37], [0.67, 0.99, 43.73], [2.62, 3.75, 43.73], [-1.25, 8.55, 43.73], [-5.19, 7.2, 43.73], [-4.2, 6.5, 42.09], [-2.24, 9.25, 42.08], [2.62, 3.74, 40.44], [0.67, 1.0, 40.44], [-3.2, 5.8, 40.44], [-3.24, 9.96, 40.44], [-2.25, 9.25, 38.8], [-4.18, 6.5, 38.79], [0.67, 0.99, 37.15], [2.62, 3.75, 37.15], [-1.25, 8.55, 37.15], [-5.19, 7.2, 37.15], [-4.2, 6.5, 35.5], [-2.24, 9.25, 35.5], [2.44, 3.68, 33.84], [0.47, 1.01, 33.87], [-3.06, 5.92, 33.9], [-3.44, 9.96, 33.99], [-2.08, 9.37, 32.57], [-4.09, 6.49, 32.2], [-7.1, 6.17, 30.76], [2.47, 3.5, 30.59], [-0.84, 8.76, 31.08], [-5.17, 6.91, 30.52], [-2.57, 8.84, 29.75]], "relaxed_positions_A": [[-1.95, 8.27, 6.85], [-1.94, 5.52, 6.53], [-3.88, 5.52, 8.42], [-3.89, 8.27, 8.65], [-1.95, 8.25, 10.59], [-1.94, 5.51, 10.5], [-3.89, 5.5, 12.49], [-3.89, 8.25, 12.49], [-1.95, 8.25, 14.44], [-1.95, 5.5, 14.44], [-3.89, 5.5, 16.38], [-3.89, 8.25, 16.38], [-1.95, 8.25, 18.33], [-1.95, 5.5, 18.33], [-3.89, 5.5, 20.27], [-3.89, 8.25, 20.27], [-1.95, 8.25, 22.22], [-1.95, 5.5, 22.22], [-3.84, 5.5, 24.26], [-3.93, 8.26, 24.14], [-1.85, 8.14, 26.0], [-1.78, 5.48, 26.11], [-4.72, 5.56, 28.8], [-3.86, 8.06, 27.79], [1.94, 2.77, 6.85], [-5.83, 5.52, 6.53], [0.01, 0.02, 8.42], [-0.0, 2.77, 8.65], [1.94, 2.75, 10.59], [-5.83, 5.51, 10.5], [0.0, 0.0, 12.49], [0.0, 2.75, 12.49], [1.95, 2.75, 14.44], [-5.84, 5.5, 14.44], [0.0, 0.0, 16.38], [0.0, 2.75, 16.38], [1.95, 2.75, 18.33], [-5.84, 5.5, 18.33], [0.0, 0.0, 20.27], [0.0, 2.75, 20.27], [1.95, 2.75, 22.22], [-5.84, 5.5, 22.22], [3.85, 5.46, 24.21], [-0.03, 2.67, 24.15], [1.86, 2.69, 26.04], [-5.86, 5.44, 26.1], [-3.85, 10.78, 28.09], [0.06, 2.43, 28.05], [-1.95, 2.77, 6.85], [1.95, 5.52, 6.53], [0.01, 5.52, 8.42], [-3.89, 2.77, 8.65], [-1.95, 2.75, 10.59], [1.95, 5.51, 10.5], [0.0, 5.5, 12.49], [-3.89, 2.75, 12.49], [-1.95, 2.75, 14.44], [1.95, 5.5, 14.44], [0.0, 5.5, 16.38], [-3.89, 2.75, 16.38], [-1.95, 2.75, 18.33], [1.95, 5.5, 18.33], [0.0, 5.5, 20.27], [-3.89, 2.75, 20.27], [-1.95, 2.75, 22.22], [1.95, 5.5, 22.22], [0.05, 5.47, 24.16], [-3.83, 2.75, 24.13], [-1.89, 2.73, 26.14], [1.81, 5.45, 26.38], [-0.06, 5.15, 28.22], [-3.88, 3.23, 27.92], [0.9, 7.1, 51.05], [-3.35, 4.09, 50.15], [-1.56, 6.62, 50.15], [2.59, 5.91, 50.42], [-1.4, 4.6, 50.32], [-0.4, 3.88, 48.7], [1.84, 6.42, 48.5], [-1.28, 6.55, 47.01], [-3.22, 3.81, 47.0], [0.65, 3.13, 47.07], [0.67, 7.24, 46.98], [1.67, 6.51, 45.35], [-0.26, 3.76, 45.35], [-3.19, 3.76, 43.71], [-1.24, 6.52, 43.71], [2.67, 5.81, 43.71], [-1.27, 4.47, 43.71], [-0.27, 3.76, 42.06], [1.68, 6.51, 42.06], [-1.24, 6.51, 40.42], [-3.19, 3.76, 40.41], [0.72, 3.06, 40.41], [0.68, 7.22, 40.42], [1.67, 6.51, 38.77], [-0.26, 3.76, 38.76], [-3.19, 3.76, 37.12], [-1.24, 6.52, 37.12], [2.67, 5.81, 37.12], [-1.27, 4.47, 37.13], [-0.27, 3.76, 35.48], [1.68, 6.51, 35.47], [-1.12, 6.6, 33.89], [-3.02, 3.81, 33.86], [0.5, 3.07, 33.69], [0.85, 7.25, 33.75], [1.8, 6.36, 32.13], [-0.19, 3.88, 31.92], [-2.91, 4.15, 30.8], [-0.9, 6.67, 30.81], [2.58, 5.59, 30.34], [-0.99, 4.71, 30.19], [-2.35, 1.75, 29.3], [-2.99, 9.85, 51.05], [0.54, 1.34, 50.15], [2.33, 3.86, 50.15], [-1.3, 8.66, 50.42], [-5.29, 7.35, 50.32], [-4.29, 6.63, 48.7], [-2.05, 9.17, 48.5], [2.61, 3.8, 47.01], [0.67, 1.06, 47.0], [-3.24, 5.88, 47.07], [-3.22, 10.0, 46.98], [-2.22, 9.26, 45.35], [-4.15, 6.51, 45.35], [0.7, 1.01, 43.71], [2.65, 3.76, 43.71], [-1.22, 8.56, 43.71], [-5.16, 7.22, 43.71], [-4.17, 6.51, 42.06], [-2.21, 9.26, 42.06], [2.65, 3.76, 40.42], [0.7, 1.01, 40.41], [-3.17, 5.81, 40.41], [-3.21, 9.97, 40.42], [-2.22, 9.26, 38.77], [-4.15, 6.51, 38.76], [0.7, 1.01, 37.12], [2.65, 3.76, 37.12], [-1.22, 8.56, 37.12], [-5.16, 7.22, 37.13], [-4.17, 6.51, 35.48], [-2.21, 9.26, 35.47], [2.45, 3.69, 33.82], [0.49, 1.02, 33.84], [-3.05, 5.89, 33.88], [-3.44, 9.98, 33.99], [-2.12, 9.34, 32.56], [-4.13, 6.47, 32.22], [-7.1, 6.15, 30.72], [2.46, 3.5, 30.59], [-0.86, 8.73, 31.09], [-5.18, 6.91, 30.52], [-2.55, 8.83, 29.72]], "largest_force_eV_per_A": 0.028}, "notes_on_the_results": {"warnings": ["Ag₂O's bare levels, and so the dipole, are those of its partly filled plane, and may be far from a real surface's. So may the line-up, where the crystals hardly bond.", "Alone, the slab of AgCl has rearranged, moving an atom of Ag by 2.5 Å. Its bare levels are that slab's, and the work is measured against it.", "Alone, the slab of Ag₂O has rearranged, moving an atom of Ag by 2.1 Å. Its bare levels are that slab's, and the work is measured against it."]}, "run_times": ["structure search with the learned potential PET-MAD and D3 (156 atoms): 342 s on 16 vCPUs (AMD EPYC).", "r²SCAN+rVV10 potentials and edges of a bulk crystal in our DFT code, 2 runs (2 to 6 atoms): 4 to 7 s each on 16 vCPUs (AMD EPYC, Intel Xeon).", "HSE06 band edges of a bulk crystal in our DFT code, 2 runs (2 to 6 atoms): 6 to 9 s each on 16 vCPUs (AMD EPYC, Intel Xeon).", "r²SCAN+rVV10 relaxation of a slab in our DFT code, 3 runs (72 to 156 atoms): 97 to 505 s each on 16 vCPUs (AMD EPYC, Intel Xeon).", "r²SCAN+rVV10 single point of a slab in our DFT code, 3 runs (72 to 156 atoms): 51 to 202 s each on 16 vCPUs (AMD EPYC)."]}